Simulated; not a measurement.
{"material": "Pm-3m ScPd₃(110) on P6₃/m Si₃N₄(10-10)", "family": "metals on semiconductors and insulators", "design": {"substrate": "Si3N4", "film": "ScPd3", "fit": 1}, "method": "One abrupt interface between two stoichiometric slabs in vacuum, at 0 K, with the film strained to the substrate. Each crystal was relaxed beforehand in r²SCAN+rVV10 in VASP. The learned potential PET-MAD ranked its faces and endings, and with D3 chose the arrangement, and but for a ferromagnet set the film's thinning and inner displacements and each slab's far face, which DFT holds as they are. r²SCAN+rVV10 in our DFT code (PAW, 480 eV, dipole correction) relaxed up to 6 Å on each side of the interface, and the same atoms of each slab alone, for up to three pairs of endings. The values are those of the pair with the highest work of separation less what its two cuts cost in the potential. Band edges are those of the unstrained bulk crystals in HSE06, plus any spin–orbit shift from r²SCAN in VASP, lined up by the atoms' potentials in each slab's middle, and followed to the interface along any field there.", "check_against_measurements": {"summary": "The barriers were compared with published measurements on 249 pairs, whatever face was measured and with a pair's two barriers related by its measured gap, and were 0.45 eV off for electrons and 0.53 for holes (root mean square), with the largest misses on wide gaps. Their differences between two substrates under one metal beat predicting none, though for electrons only narrowly without the gaps of over 5 eV, but those between two metals on one substrate didn't: they were 0.44 eV off against 0.38, though 70% of those measured at 0.2 eV or more had the right sign. The works were compared with those of 62 pairs, mostly from liquid drops on ceramics or glass and then raised by 28% (the median by which the solid metals' calculated surface energies exceed their liquids' measured surface tensions), and were 0.76 J/m² too high on average, most of all on nitrides, SiC and diamond, and their differences were worse than predicting none (1.04 against 0.54 J/m²). The dipole is unchecked. Where two metals' barriers were calculated to differ by 0.65 eV or more, the measured difference was typically a third of that, so a ranking of metals is the calculation's, and may not hold in real contacts. The 25 electron barriers that were calculated at 0.6 eV or less, with 1.5 eV or more for holes, were 0.5 eV too low on average. About a fifth of the library was added after this comparison: most of its magnets, ordered alloys and semimetals, every crystal of over 24 atoms, and those with Pr, Nd or a noble gas. Eleven electron barriers with those metals, seven of them Cr's, were then 0.77 eV off, or 0.43 without Cr on BN, which was 2.2 eV too low. Three more were stopped unfinished.", "properties": {"electron barrier": {"bar": "missed, with an error in a change of substrate of 0.63 eV, against a bar of 0.40 and 1.31 for predicting no change", "least_change_taken_as_resolved": "0.65 eV"}, "hole barrier": {"bar": "missed, with an error in a change of substrate of 0.80 eV, against a bar of 0.40 and 1.71 for predicting no change", "least_change_taken_as_resolved": "0.8 eV"}}, "failed": {"a barrier's change between two metals on one substrate": "an error of 0.44 eV, against a bar of 0.40 and 0.38 for predicting no change", "work of separation": "an error in a change of 1.04 J/m², against a bar of 0.45 and 0.54 for predicting no change"}}, "known_limit": "Against measurements of liquid metals on crystals with a gap, this method's works of separation did worse than predicting no change. They are those of ideal, clean faces, and can be many times the measured ones, above all on diamond, SiC and nitrides. Where a line on other endings gives only their values, their warnings weren't printed. Such an ending may have a field, charge in its bands, next to no gap or rearranged atoms, as about half of those in a test of junctions did.", "warnings": ["Nothing tests whether the two crystals would react, or whether this interface could be grown. Other faces, endings or oxygen contents can give very different values."], "caution": "Some of these results are doubtful; see the notes after them.", "substrate": {"formula": "Si3N4", "space_group": "P6_3/m", "lattice_lengths_A": [7.597, 7.597, 2.903], "face": "(10-10)", "cells_in_the_ending": 1, "outer_planes_before_relaxing": "Si, N₃ at 0.6 Å, Si at 1.1 Å, Si at 1.5 Å", "hse06_gap_eV": 5.79, "spin_orbit_coupling_included": false, "bare_ionisation_energy_eV": 7.58, "bare_electron_affinity_eV": 1.79}, "film": {"formula": "ScPd3", "space_group": "Pm-3m", "lattice_lengths_A": [3.966, 3.966, 3.966], "face": "(110)", "cells_in_the_ending": 1, "outer_planes_before_relaxing": "Pd, ScPd at 1.4 Å, Pd₂ at 2.8 Å", "bare_work_function_eV": 4.14}, "fit": "2 cells of ScPd₃(110) on 2 of Si₃N₄(10-10), with [1-10] along [0001], in 44.1 Å² and 124 atoms; the film is strained by +3.5% and −4.2% in the plane and +1.1% along its normal", "values": {"electron_barrier_eV": 3.55, "hole_barrier_eV": 2.24, "work_of_separation_J_per_m2": 3.08, "shortest_distance_across_A": 2.13, "interface_dipole_eV": -1.21}, "standard_errors": {}, "definitions": {"electron_barrier_eV": "The substrate's conduction edge less the Fermi level.", "hole_barrier_eV": "The Fermi level less the substrate's valence edge.", "work_of_separation_J_per_m2": "The energy to part the interface into two relaxed slabs, with the film still strained.", "shortest_distance_across_A": "The shortest distance between an atom of the substrate and one of the film.", "interface_dipole_eV": "How far joining raises the film's levels against the substrate's, from where a common vacuum level puts them."}, "search": ["the learned potential PET-MAD, with D3's dispersion, relaxed 30 placings of 3 pairs of endings, and has a work of separation of 3.22 J/m² for this one", "Si₃N₄ ends, before relaxing and in one cell of its face, in Si, N₃ at 0.6 Å, Si at 1.1 Å, Si at 1.5 Å", "ScPd₃ ends, before relaxing and in one cell of its face, in Pd, ScPd at 1.4 Å, Pd₂ at 2.8 Å"], "other_endings": ["in the same DFT with ScPd₃ ending in ScPd, Pd₂ at 1.4 Å, ScPd at 2.8 Å, which ranks 0.16 J/m² behind: electron barrier 3.47 eV, hole barrier 2.32 eV, dipole −1.53 eV and work of separation 2.77 J/m²", "in the same DFT with ScPd₃ ending in Pd₂, ScPd at 1.4 Å, Pd₂ at 2.8 Å, which ranks 0.48 J/m² behind: electron barrier 4.33 eV, hole barrier 1.46 eV, dipole −1.66 eV and work of separation 2.44 J/m²"], "bonding": "shortest distance across 2.13 Å (Sc–N, the film's atom first); contacts within 1.17 times their covalent radii and 0.7 Å of both atoms' shortest: Sc–N 9.1 per nm² at 2.13–2.52 Å, Pd–N 4.5 per nm² at 2.20–2.25 Å, Pd–Si 9.1 per nm² at 2.38–2.81 Å, Sc–Si 2.3 per nm² at 3.03 Å", "structure": {"cell_A": [[5.805, 0.0, 0.0], [0.0, 7.597, 0.0], [0.0, 0.0, 46.08]], "symbols": "Si N N N Si Si N N Si Si N N N Si Si N N N Si Si N N Si Si N N N Si Si N N N Si Si N N Si Si N N N Si Si N N N Si Si N N Si Si N N N Si Si N N N Si Si N N Si Si N N N Si Si N N N Si Si N N Si Si N N N Si Pd Sc Pd Pd Pd Sc Pd Pd Pd Sc Pd Pd Pd Sc Pd Pd Pd Sc Pd Pd Pd Sc Pd Pd Pd Sc Pd Pd Pd Sc Pd Pd Pd Sc Pd Pd Pd Sc Pd Pd", "substrate_atoms": 84, "positions_from_the_learned_potential_A": [[0.72, 7.37, 6.79], [2.18, 3.79, 6.61], [2.18, 6.57, 6.73], [0.73, 1.39, 6.91], [2.18, 2.33, 7.32], [2.18, 5.01, 7.68], [0.73, 5.27, 8.64], [2.18, 2.35, 9.07], [0.73, 2.41, 10.02], [0.72, 5.4, 10.38], [2.18, 6.23, 10.82], [0.73, 1.01, 11.03], [0.73, 3.8, 11.04], [2.18, 0.22, 11.53], [0.73, 3.58, 12.76], [2.18, 7.6, 13.24], [2.18, 2.78, 13.26], [0.73, 5.17, 13.46], [2.18, 6.0, 13.91], [2.18, 1.38, 14.29], [0.73, 1.41, 15.23], [2.18, 6.19, 15.64], [0.73, 6.22, 16.58], [0.73, 1.59, 16.96], [2.18, 2.43, 17.41], [0.73, 4.82, 17.61], [0.73, 0.0, 17.63], [2.18, 4.01, 18.11], [0.73, 7.38, 19.34], [2.18, 3.76, 19.82], [2.18, 6.57, 19.79], [0.73, 1.34, 20.13], [2.18, 2.19, 20.58], [2.18, 5.17, 20.79], [0.73, 5.23, 21.72], [2.18, 2.38, 22.33], [0.73, 2.52, 23.3], [0.71, 5.53, 23.39], [2.18, 6.35, 23.9], [0.71, 1.22, 24.56], [0.78, 4.0, 24.21], [2.19, 0.23, 24.93], [3.63, 7.37, 6.79], [5.08, 3.79, 6.61], [5.08, 6.57, 6.73], [3.63, 1.39, 6.91], [5.08, 2.33, 7.32], [5.08, 5.01, 7.68], [3.63, 5.27, 8.64], [5.08, 2.35, 9.07], [3.63, 2.41, 10.02], [3.63, 5.4, 10.38], [5.08, 6.23, 10.82], [3.63, 1.01, 11.03], [3.63, 3.8, 11.04], [5.08, 0.22, 11.53], [3.63, 3.58, 12.76], [5.08, 7.6, 13.24], [5.08, 2.78, 13.26], [3.63, 5.17, 13.46], [5.08, 6.0, 13.91], [5.08, 1.38, 14.29], [3.63, 1.41, 15.23], [5.08, 6.19, 15.64], [3.63, 6.22, 16.58], [3.63, 1.59, 16.96], [5.08, 2.43, 17.41], [3.63, 4.82, 17.61], [3.63, 0.0, 17.63], [5.08, 4.01, 18.11], [3.63, 7.38, 19.34], [5.08, 3.76, 19.82], [5.08, 6.57, 19.79], [3.63, 1.34, 20.13], [5.08, 2.19, 20.58], [5.08, 5.17, 20.79], [3.63, 5.25, 21.7], [5.09, 2.39, 22.33], [3.64, 2.51, 23.3], [3.66, 5.54, 23.37], [5.09, 6.45, 23.72], [3.62, 1.15, 24.43], [3.64, 4.0, 24.17], [5.05, 0.18, 24.85], [4.62, 4.6, 39.47], [0.24, 2.7, 38.2], [3.08, 2.7, 38.16], [1.64, 4.6, 36.84], [4.57, 4.6, 36.79], [3.12, 2.7, 35.41], [0.24, 2.7, 35.4], [4.58, 4.6, 34.0], [1.67, 4.6, 34.0], [0.22, 2.7, 32.59], [3.12, 2.7, 32.59], [1.67, 4.59, 31.18], [4.58, 4.59, 31.19], [3.12, 2.75, 29.74], [0.22, 2.74, 29.76], [4.49, 4.68, 28.36], [1.52, 4.59, 28.21], [0.38, 2.26, 26.82], [3.17, 2.56, 27.04], [5.14, 4.33, 25.83], [4.62, 0.8, 39.47], [0.24, 6.5, 38.2], [3.08, 6.5, 38.16], [1.64, 0.8, 36.84], [4.57, 0.8, 36.79], [3.12, 6.49, 35.41], [0.24, 6.5, 35.4], [4.58, 0.8, 34.0], [1.67, 0.8, 34.0], [0.22, 6.5, 32.59], [3.12, 6.5, 32.59], [1.66, 0.81, 31.21], [4.59, 0.81, 31.2], [3.11, 6.44, 29.81], [0.24, 6.45, 29.79], [4.68, 0.78, 28.49], [1.74, 0.76, 28.49], [2.25, 4.65, 25.63], [3.28, 6.83, 26.79], [0.34, 6.8, 26.75]], "relaxed_positions_A": [[0.72, 7.37, 6.79], [2.18, 3.79, 6.61], [2.18, 6.57, 6.73], [0.73, 1.39, 6.91], [2.18, 2.33, 7.32], [2.18, 5.01, 7.68], [0.73, 5.27, 8.64], [2.18, 2.35, 9.07], [0.73, 2.41, 10.02], [0.72, 5.4, 10.38], [2.18, 6.23, 10.82], [0.73, 1.01, 11.03], [0.73, 3.8, 11.04], [2.18, 0.22, 11.53], [0.73, 3.58, 12.76], [2.18, 7.6, 13.24], [2.18, 2.78, 13.26], [0.73, 5.17, 13.46], [2.18, 6.0, 13.91], [2.18, 1.38, 14.29], [0.73, 1.41, 15.23], [2.18, 6.19, 15.64], [0.73, 6.22, 16.58], [0.73, 1.59, 16.96], [2.18, 2.43, 17.41], [0.73, 4.82, 17.61], [0.73, 0.0, 17.63], [2.18, 4.01, 18.11], [0.73, 7.38, 19.34], [2.18, 3.76, 19.82], [2.18, 6.56, 19.78], [0.73, 1.34, 20.12], [2.18, 2.19, 20.58], [2.17, 5.17, 20.79], [0.73, 5.24, 21.72], [2.18, 2.38, 22.33], [0.73, 2.52, 23.31], [0.71, 5.54, 23.4], [2.17, 6.36, 23.91], [0.72, 1.23, 24.57], [0.77, 4.01, 24.19], [2.18, 0.24, 24.99], [3.63, 7.37, 6.79], [5.08, 3.79, 6.61], [5.08, 6.57, 6.73], [3.63, 1.39, 6.91], [5.08, 2.33, 7.32], [5.08, 5.01, 7.68], [3.63, 5.27, 8.64], [5.08, 2.35, 9.07], [3.63, 2.41, 10.02], [3.63, 5.4, 10.38], [5.08, 6.23, 10.82], [3.63, 1.01, 11.03], [3.63, 3.8, 11.04], [5.08, 0.22, 11.53], [3.63, 3.58, 12.76], [5.08, 7.6, 13.24], [5.08, 2.78, 13.26], [3.63, 5.17, 13.46], [5.08, 6.0, 13.91], [5.08, 1.38, 14.29], [3.63, 1.41, 15.23], [5.08, 6.19, 15.64], [3.63, 6.22, 16.58], [3.63, 1.59, 16.96], [5.08, 2.43, 17.41], [3.63, 4.82, 17.61], [3.63, 0.0, 17.63], [5.08, 4.01, 18.11], [3.63, 7.38, 19.34], [5.08, 3.76, 19.83], [5.08, 6.56, 19.79], [3.63, 1.34, 20.13], [5.08, 2.19, 20.59], [5.08, 5.18, 20.8], [3.62, 5.25, 21.71], [5.09, 2.38, 22.33], [3.64, 2.5, 23.31], [3.65, 5.55, 23.38], [5.08, 6.46, 23.72], [3.63, 1.16, 24.45], [3.63, 4.01, 24.17], [5.06, 0.18, 24.89], [4.62, 4.57, 39.48], [0.24, 2.67, 38.22], [3.08, 2.67, 38.17], [1.65, 4.57, 36.86], [4.58, 4.57, 36.8], [3.13, 2.67, 35.43], [0.24, 2.67, 35.42], [4.58, 4.57, 34.02], [1.68, 4.57, 34.02], [0.22, 2.67, 32.6], [3.13, 2.67, 32.6], [1.68, 4.56, 31.19], [4.59, 4.56, 31.2], [3.13, 2.72, 29.78], [0.24, 2.71, 29.73], [4.5, 4.65, 28.37], [1.54, 4.59, 28.23], [0.33, 2.22, 26.85], [3.16, 2.54, 27.04], [5.13, 4.28, 25.82], [4.62, 0.77, 39.48], [0.24, 6.47, 38.22], [3.08, 6.47, 38.17], [1.65, 0.77, 36.86], [4.58, 0.77, 36.8], [3.13, 6.47, 35.43], [0.24, 6.47, 35.42], [4.58, 0.77, 34.02], [1.68, 0.77, 34.02], [0.22, 6.47, 32.6], [3.13, 6.47, 32.6], [1.68, 0.78, 31.2], [4.6, 0.78, 31.19], [3.12, 6.41, 29.86], [0.24, 6.43, 29.78], [4.67, 0.75, 28.47], [1.73, 0.72, 28.47], [2.22, 4.61, 25.65], [3.28, 6.77, 26.81], [0.32, 6.76, 26.75]], "largest_force_eV_per_A": 0.041}, "notes_on_the_results": {"warnings": ["The slab of Si₃N₄ carries a field, by which its levels are put 0.14 eV higher at the interface than in its middle. The values are less sure for that.", "Alone, the slab of Si₃N₄ has states deep in its gap, as a face that isn't fully reconstructed does. Its bare levels, the dipole and the work may therefore be far from a real surface's.", "The interface has rearranged, moving an atom of Sc in ScPd₃ by 3.0 Å. The work includes that, and another search could end elsewhere."]}, "run_times": ["structure search with the learned potential PET-MAD and D3 (124 atoms): 390 s on 16 vCPUs (AMD EPYC).", "r²SCAN+rVV10 potentials and edges of a bulk crystal in our DFT code (14 atoms): 7 s on 16 vCPUs (AMD EPYC).", "HSE06 band edges of a bulk crystal in our DFT code (14 atoms): 12 s on 16 vCPUs (AMD EPYC).", "r²SCAN+rVV10 relaxation of a slab in our DFT code, 7 runs (40 to 124 atoms): 39 to 480 s each on 16 vCPUs (AMD EPYC, Intel Xeon).", "r²SCAN+rVV10 single point of a slab in our DFT code, 7 runs (40 to 124 atoms): 29 to 577 s each on 16 vCPUs (AMD EPYC, Intel Xeon)."]}